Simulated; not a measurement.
{"series": "Local modes of B on a site of Si paired with another defect, in 3C-SiC", "what_changes": "the partner, with the pair's charge", "about": "These values are gathered from the members' own records, and the series may have further members that aren't given here. A pair of members is compared in the methods that have both. The methods disagree on it if two put it in opposite orders, each by more than any stated margin, and it's otherwise too close to tell if one is within that margin. Signs are counted likewise. A percentage is null where the mean size is within the margin. Agreement between methods doesn't show that they're right.", "quantities": [{"quantity": "the harmonic wavenumber of the highest local vibrational mode of the defect's light atoms and their neighbours, in cm⁻¹", "methods_and_checks": ["Plane-wave PAW DFT in VASP, by finite displacements, in cells of 64 to 224 sites. Each method relaxes the defect itself, on one fixed lattice. A mode counts as local only outside the host's phonon bands, so a defect with none may still vibrate faster than one whose mode lies in a gap between them. Another method's value is for the mode that is highest in r²SCAN, though it may not be that method's own highest. It's r²SCAN's value times their ratio, which may be from a smaller cell or fewer k-points. A small v is a vacancy. For modes of heavier atoms, r²SCAN passed a check against 45 measured lines in semiconductors, with none in an oxide. It found no mode for one. Its harmonic values of the rest were 2.0% off on average and 9% at worst, and its changes between defects in one host were 8% off, with the right sign in 269 of the 270 that were over 3%. HSE06 was about 2% off, and PBEsol and RPBE 3 to 4% too low."], "members": [{"member": "B_Si–v_C(+1)", "note": "In r²SCAN it lies in the gap between the host's phonon bands, from 644 to 743 cm⁻¹. It's mostly a motion of the atoms about the light ones.", "r²SCAN": 696.0, "HSE06": 701.0, "PBEsol": 687.0, "RPBE": 691.0}, {"member": "B_Si–B_Si(-1)", "note": "In r²SCAN it lies in the gap between the host's phonon bands, from 644 to 743 cm⁻¹. It's mostly a motion of the atoms about the light ones.", "r²SCAN": 716.0, "HSE06": 721.0, "RPBE": 714.0}, {"member": "B_Si–B_Si(0)", "note": "In r²SCAN it lies 1% above the host's phonon bands, but so near them that the longest longitudinal optical waves, which the cell lacks, may reach it. The light atom with the largest share is B (44%), which is nearest to C at 1.60 Å and C at 1.71 Å.", "r²SCAN": 975.0, "HSE06": 1021.0, "PBEsol": 961.0, "RPBE": 962.0}, {"member": "B_Si–C_Si(0)", "note": "In r²SCAN it lies in the gap between the host's phonon bands, from 644 to 743 cm⁻¹. It's mostly a motion of the atoms about the light ones.", "r²SCAN": 715.0, "HSE06": 722.0, "PBEsol": 707.0, "RPBE": 712.0}, {"member": "B_Si–N_C(0)", "note": "In r²SCAN no such mode was found."}, {"member": "B_Si–O_C(+1)", "note": "In r²SCAN it lies in the gap between the host's phonon bands, from 644 to 743 cm⁻¹. It's mostly a motion of the atoms about the light ones.", "r²SCAN": 700.0, "HSE06": 705.0, "PBEsol": 691.0, "RPBE": 696.0}, {"member": "Al_Si–B_Si(-1)", "note": "In r²SCAN it lies in the gap between the host's phonon bands, from 644 to 743 cm⁻¹. The light atom with the largest share is B (15%), which is nearest to C at 1.68 Å and C at 1.73 Å.", "r²SCAN": 701.0, "HSE06": 720.0, "PBEsol": 704.0, "RPBE": 708.0}, {"member": "Al_Si–B_Si(0)", "note": "In r²SCAN it lies in the gap between the host's phonon bands, from 644 to 743 cm⁻¹. It's mostly a motion of the atoms about the light ones.", "r²SCAN": 701.0, "HSE06": 709.0, "PBEsol": 698.0, "RPBE": 701.0}, {"member": "B_Si–P_Si(0)", "note": "In r²SCAN it lies in the gap between the host's phonon bands, from 644 to 743 cm⁻¹. It's mostly a motion of the atoms about the light ones.", "r²SCAN": 721.0, "HSE06": 728.0, "PBEsol": 712.0, "RPBE": 718.0}], "agreement": {"margin": 10.0, "all methods": {"on_each_member's_sign": {"agree": 8, "disagree": 0}, "on_each_pair's_order": {"agree": 15, "disagree": 0, "too_close_to_tell": 13}}, "HSE06 against r²SCAN": {"on_each_member's_sign": {"agree": 8, "disagree": 0}, "on_each_pair's_order": {"agree": 16, "disagree": 0, "too_close_to_tell": 12}, "mean_difference": 12.8, "mean_absolute_difference_as_percent_of_the_mean_size": 1.7, "mean_absolute_difference_in_changes_between_members_as_percent_of_their_mean_size": 17.3}, "RPBE against r²SCAN": {"on_each_member's_sign": {"agree": 8, "disagree": 0}, "on_each_pair's_order": {"agree": 16, "disagree": 0, "too_close_to_tell": 12}, "mean_difference": -2.88, "mean_absolute_difference_as_percent_of_the_mean_size": 0.6, "mean_absolute_difference_in_changes_between_members_as_percent_of_their_mean_size": 8.1}, "PBEsol against r²SCAN": {"on_each_member's_sign": {"agree": 7, "disagree": 0}, "on_each_pair's_order": {"agree": 11, "disagree": 0, "too_close_to_tell": 10}, "mean_difference": -7.0, "mean_absolute_difference_as_percent_of_the_mean_size": 1.1, "mean_absolute_difference_in_changes_between_members_as_percent_of_their_mean_size": 7.2}}}]}